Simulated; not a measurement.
{"formula": "Mg2AuIn8", "space_group": "P4/mmm", "property": "plasma frequency and Fermi velocity", "method": {"name": "r²SCAN", "program": "The DFT code and BoltzTraP2 26.3.1", "known_error": "In our tests on 28 metals, its plasma frequencies missed the measured ones by 13% in the median and were mostly too high, most of all in the magnets Fe and FeSn, at 1.7 and 2.6 times the measured."}, "notes": ["BoltzTraP2 interpolated the bands from 3465 irreducible k-points. The sums over the Fermi surface are at 300 K, without spin–orbit coupling. The plasma frequency is Drude's, unscreened. All electrons are taken to have one mean free path λ, which isn't calculated. Correlations that make electrons heavier are left out."], "structure": {"cell": {"a": 4.595, "c": 12.622}, "sites": [["Mg", "2g", 0, 0, 0.3262], ["Au", "1a", 0, 0, 0], ["In", "2e", 0, 0.5, 0.5], ["In", "2h", 0.5, 0.5, 0.3128], ["In", "4i", 0, 0.5, 0.1365]], "relaxed_in": "r²SCAN", "starting_structure": "a guess, made by putting other elements into a known structure and scaling its cell"}, "values": {"plasma_frequency_eV": 7.47, "rms_fermi_velocity_1e5_m_per_s": 11.1, "resistivity_times_mean_free_path_1e-16_ohm_m2": 10.3, "lowest_plasma_frequency_eV": 7.08, "highest_plasma_frequency_eV": 7.66, "resistivity_times_mean_free_path_along_best_axis_1e-16_ohm_m2": 9.97, "resistivity_times_mean_free_path_along_worst_axis_1e-16_ohm_m2": 11.1}, "ground_state": {"method": "r²SCAN", "program": "dft", "energy_above_hull_meV_per_atom": 72, "magnetic_order": "none"}, "notes_on_the_results": {"notes": ["The plasma frequency is 7.66 eV in the ab plane and 7.08 along c, with a root mean square of 7.47. On their own k-mesh, these sums have 0.42 states per eV and atom at the Fermi level.", "The resistivity times λ is 9.97 × 10⁻¹⁶ Ω m² in the ab plane and 11.1 along c, with a harmonic mean of 10.3."]}, "run_times": {"this_property": ["r²SCAN single point with band energies (11 atoms, 196 k-points, bands at 40 k-points): 21 s on 4 vCPUs (AMD EPYC).", "r²SCAN single point with band energies, 12 runs (11 atoms, 196 k-points): from 11 s (bands at 90 k-points) to 44 s (bands at 1,245 k-points) on 16 vCPUs (AMD EPYC), summing to 4.4 min.", "BoltzTraP2, band interpolation and Boltzmann transport, 5 runs (11 atoms): from 14 s (8 bands, 40 irreducible k-points) to 31 s (10 bands, 1,245 irreducible k-points) on 4 vCPUs (AMD EPYC), summing to 1.7 min.", "BoltzTraP2, band interpolation and Boltzmann transport (11 atoms, 10 bands, 3,465 irreducible k-points): 64 s on 32 vCPUs (AMD EPYC).", "Together these used 1.9 vCPU-hours."]}}